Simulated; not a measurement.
{"series": "Adsorption of compounds of C on β-Si₃N₄(0001) with 6.0 F and 6.0 NH per nm²", "what_changes": "the ligands", "about": "These values are gathered from the members' own records, and the series may have further members that aren't given here. A pair of members is compared in the methods that have both. The methods disagree on it if two put it in opposite orders, each by more than any stated margin, and it's otherwise too close to tell if one is within that margin. Signs are counted likewise. A percentage is null where the mean size is within the margin. Agreement between methods doesn't show that they're right.", "quantities": [{"quantity": "adsorption energy, in eV", "methods_and_checks": ["Plane-wave PAW DFT, with one adsorbate in a periodic slab's cell. A learned potential proposed the poses, r²SCAN+rVV10 relaxed the best, and the other functionals took its lowest structure, which they relaxed again on metals and left as it was elsewhere, so another form may be lower in them. Each value is for the lowest structure found in which the adsorbate stays whole, counted from the clean slab and the free adsorbate, and is negative for binding. A member that reacted in every start, or in effect in its lowest structure, is missing. Reactions weren't searched for and no barrier was calculated, so a member with no remark on a lower product may be only metastable too. Members can also differ in their cell, as each one's coverage shows, and unlike surfaces in their slab's thickness and in how fully they're ended."], "members": [{"member": "CH4", "note": "0.7 per nm²; no bond to the surface; its class is unchecked against measurements", "r²SCAN+rVV10": -0.19, "rev-vdW-DF2": -0.14, "RPBE-D3": -0.18, "HSE06-D3": -0.18, "ωB97M-V": -0.19}, {"member": "CHF3", "note": "0.7 per nm²; no bond to the surface; its class is unchecked against measurements", "r²SCAN+rVV10": -0.35, "rev-vdW-DF2": -0.22, "RPBE-D3": -0.2, "HSE06-D3": -0.23, "ωB97M-V": -0.32}, {"member": "CF4", "note": "0.7 per nm²; no bond to the surface; its class is unchecked against measurements", "r²SCAN+rVV10": -0.28, "rev-vdW-DF2": -0.19, "RPBE-D3": -0.16, "HSE06-D3": -0.18, "ωB97M-V": -0.26}], "agreement": {"margin": 0.05, "all methods": {"on_each_member's_sign": {"agree": 3, "disagree": 0}, "on_each_pair's_order": {"agree": 0, "disagree": 0, "too_close_to_tell": 3}}, "rev-vdW-DF2 against r²SCAN+rVV10": {"on_each_member's_sign": {"agree": 3, "disagree": 0}, "on_each_pair's_order": {"agree": 1, "disagree": 0, "too_close_to_tell": 2}, "mean_difference": 0.09, "mean_absolute_difference_as_percent_of_the_mean_size": 32.9, "mean_absolute_difference_in_changes_between_members_as_percent_of_their_mean_size": 50.0}, "RPBE-D3 against r²SCAN+rVV10": {"on_each_member's_sign": {"agree": 3, "disagree": 0}, "on_each_pair's_order": {"agree": 0, "disagree": 0, "too_close_to_tell": 3}, "mean_difference": 0.0933, "mean_absolute_difference_as_percent_of_the_mean_size": 34.1, "mean_absolute_difference_in_changes_between_members_as_percent_of_their_mean_size": 87.5}, "HSE06-D3 against r²SCAN+rVV10": {"on_each_member's_sign": {"agree": 3, "disagree": 0}, "on_each_pair's_order": {"agree": 0, "disagree": 0, "too_close_to_tell": 3}, "mean_difference": 0.0767, "mean_absolute_difference_as_percent_of_the_mean_size": 28.0, "mean_absolute_difference_in_changes_between_members_as_percent_of_their_mean_size": 68.7}, "ωB97M-V against r²SCAN+rVV10": {"on_each_member's_sign": {"agree": 3, "disagree": 0}, "on_each_pair's_order": {"agree": 3, "disagree": 0}, "mean_difference": 0.0167, "mean_absolute_difference_as_percent_of_the_mean_size": 6.1, "mean_absolute_difference_in_changes_between_members_as_percent_of_their_mean_size": 18.7}}}]}